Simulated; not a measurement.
{"series": "Selective deposition: each precursor on a layer of Si(nPr)Cl₃ [trichloro(propyl)silane] on amorphous Si₃N₄ with 4.3 NH₂ and 4.3 NH per nm²", "what_changes": "the precursor", "about": "These values are gathered from the members' own records, and the series may have further members that aren't given here. A pair of members is compared in the methods that have both. The methods disagree on it if two put it in opposite orders, each by more than any stated margin, and it's otherwise too close to tell if one is within that margin. Signs are counted likewise. A percentage is null where the mean size is within the margin. Agreement between methods doesn't show that they're right.", "quantities": [{"quantity": "the whole precursor's adsorption energy on the full layer, in eV", "methods_and_checks": ["Plane-wave PAW DFT on slabs in the DFT code. Learned potentials proposed the structures, r²SCAN+rVV10 converged them, and any other method is a single point on those. Energies have no zero-point terms. Each member has the fastest of its searched reactions, by transition-state theory at 250 °C and 10 Pa, so the sort can change along the series. A product can fall back until its by-product leaves, or until a further step uses it up, which is assumed to take a second. An H atom that splits off an arriving molecule on a metal is assumed not to return. The layer is one packing in a small periodic cell, on an ideal slab, and a missing molecule repeats in every cell. A real layer has a range of gaps, and boundaries and dirt, and can spread aside to make room. A co-reactant can also change it, as by hydrolysing a silane's remaining ligands. So these numbers don't say whether a real film grows. No barrier in a layer has been checked against a measurement. Forty cases on layers were searched again, from another seed and with twice the effort. In r²SCAN+rVV10, 76 bound states moved by 0.06 eV on average (5% of the binding), and three were lower by 0.2 to 0.9 eV. 126 reactions' tops moved by 0.15 eV (13% of their mean distance from the gas's level): 12 were lower by 0.2 to 1.3 eV, and 14 higher by 0.2 to 1.0. So the fastest rate at 250 °C moved over a hundredfold on 17 of 75 faces. Both searches share their potentials and their rules for sites, and can miss the same path. These are calculated steps on ideal slabs, and no forecast of whether or where a film grows, even where the methods agree. A rule that we built on such steps called 22 of 50 published cases of selective deposition rightly (44%), where always saying “no selectivity” gets 25."], "members": [{"member": "Hf(NMe₂)₄ [tetrakis(dimethylamido)hafnium]", "r²SCAN+rVV10": -0.79, "rev-vdW-DF2": -0.69, "optB88-vdW": -1.09, "HSE06-D3(BJ)": -0.83, "ωB97M-V": -0.93}, {"member": "HfCl₄ [hafnium tetrachloride]", "r²SCAN+rVV10": -0.66, "rev-vdW-DF2": -0.55, "optB88-vdW": -0.81, "HSE06-D3(BJ)": -0.76, "ωB97M-V": -0.78}, {"member": "HfCp(NMe₂)₃ [(cyclopentadienyl)tris(dimethylamido)hafnium]", "r²SCAN+rVV10": -0.79, "rev-vdW-DF2": -0.69, "optB88-vdW": -1.08, "HSE06-D3(BJ)": -0.83, "ωB97M-V": -0.95}, {"member": "Mo(CO)₆ [hexacarbonylmolybdenum]", "r²SCAN+rVV10": -0.6, "rev-vdW-DF2": -0.53, "optB88-vdW": -0.81, "HSE06-D3(BJ)": -0.66, "ωB97M-V": -0.68}, {"member": "MoCl₅ [molybdenum pentachloride]", "r²SCAN+rVV10": -0.76, "rev-vdW-DF2": -0.67, "optB88-vdW": -0.95, "HSE06-D3(BJ)": -0.71}, {"member": "Ru(EtCp)₂ [bis(ethylcyclopentadienyl)ruthenium]", "r²SCAN+rVV10": -0.85, "rev-vdW-DF2": -0.81, "optB88-vdW": -1.18, "HSE06-D3(BJ)": -0.9, "ωB97M-V": -1.02}, {"member": "Ru(tmm)(CO)₃ [tricarbonyl(trimethylenemethane)ruthenium]", "r²SCAN+rVV10": -0.62, "rev-vdW-DF2": -0.55, "optB88-vdW": -0.83, "HSE06-D3(BJ)": -0.64, "ωB97M-V": -0.69}, {"member": "RuO₄ [ruthenium tetroxide]", "r²SCAN+rVV10": -0.45, "rev-vdW-DF2": -0.36, "optB88-vdW": -0.53, "HSE06-D3(BJ)": -0.4}]}, {"quantity": "the energy of the fastest reaction's top on the full layer, from the reactants, in eV", "methods_and_checks": ["Plane-wave PAW DFT on slabs in the DFT code. Learned potentials proposed the structures, r²SCAN+rVV10 converged them, and any other method is a single point on those. Energies have no zero-point terms. Each member has the fastest of its searched reactions, by transition-state theory at 250 °C and 10 Pa, so the sort can change along the series. A product can fall back until its by-product leaves, or until a further step uses it up, which is assumed to take a second. An H atom that splits off an arriving molecule on a metal is assumed not to return. The layer is one packing in a small periodic cell, on an ideal slab, and a missing molecule repeats in every cell. A real layer has a range of gaps, and boundaries and dirt, and can spread aside to make room. A co-reactant can also change it, as by hydrolysing a silane's remaining ligands. So these numbers don't say whether a real film grows. No barrier in a layer has been checked against a measurement. Forty cases on layers were searched again, from another seed and with twice the effort. In r²SCAN+rVV10, 76 bound states moved by 0.06 eV on average (5% of the binding), and three were lower by 0.2 to 0.9 eV. 126 reactions' tops moved by 0.15 eV (13% of their mean distance from the gas's level): 12 were lower by 0.2 to 1.3 eV, and 14 higher by 0.2 to 1.0. So the fastest rate at 250 °C moved over a hundredfold on 17 of 75 faces. Both searches share their potentials and their rules for sites, and can miss the same path. These are calculated steps on ideal slabs, and no forecast of whether or where a film grows, even where the methods agree. A rule that we built on such steps called 22 of 50 published cases of selective deposition rightly (44%), where always saying “no selectivity” gets 25."], "members": [{"member": "Hf(NMe₂)₄ [tetrakis(dimethylamido)hafnium]", "note": "N–H* + Hf(NMe₂)₄ → N–Hf(NMe₂)₃* + HNMe₂.", "r²SCAN+rVV10": 1.7, "rev-vdW-DF2": 1.88, "optB88-vdW": 1.47, "HSE06-D3(BJ)": 1.78, "ωB97M-V": 1.6}, {"member": "HfCl₄ [hafnium tetrachloride]", "note": "N–H* + HfCl₄ → N–HfCl₃* + HCl.", "r²SCAN+rVV10": 1.39, "rev-vdW-DF2": 1.56, "optB88-vdW": 1.36, "HSE06-D3(BJ)": 1.2, "ωB97M-V": 1.31}, {"member": "HfCp(NMe₂)₃ [(cyclopentadienyl)tris(dimethylamido)hafnium]", "note": "N–H* + HfCp(NMe₂)₃ → N–Hf(C₅H₅)(NMe₂)₂* + HNMe₂. Its top is a constrained structure, and no saddle.", "r²SCAN+rVV10": 2.64, "rev-vdW-DF2": 2.9, "optB88-vdW": 2.5, "HSE06-D3(BJ)": 2.71, "ωB97M-V": 2.29}, {"member": "Mo(CO)₆ [hexacarbonylmolybdenum]", "note": "Mo(CO)₆ → Mo(CO)₅* + CO.", "r²SCAN+rVV10": 1.78, "rev-vdW-DF2": 2.0, "optB88-vdW": 1.63, "HSE06-D3(BJ)": 1.83, "ωB97M-V": 1.67}, {"member": "MoCl₅ [molybdenum pentachloride]", "note": "N–H* + MoCl₅ → N–MoCl₄* + HCl. Its top is a constrained structure, and no saddle.", "r²SCAN+rVV10": 1.11, "rev-vdW-DF2": 1.23, "optB88-vdW": 1.06, "HSE06-D3(BJ)": 0.89}, {"member": "Ru(EtCp)₂ [bis(ethylcyclopentadienyl)ruthenium]", "note": "N–H* + Ru(EtCp)₂ → N–Ru(EtCp)* + EtCpH.", "r²SCAN+rVV10": 3.38, "rev-vdW-DF2": 3.34, "optB88-vdW": 2.89, "HSE06-D3(BJ)": 3.66, "ωB97M-V": 3.7}, {"member": "Ru(tmm)(CO)₃ [tricarbonyl(trimethylenemethane)ruthenium]", "note": "Ru(tmm)(CO)₃ → Ru(tmm)(CO)₂* + CO. Its top is a constrained structure, and no saddle.", "r²SCAN+rVV10": 1.92, "rev-vdW-DF2": 2.02, "optB88-vdW": 1.62, "HSE06-D3(BJ)": 1.89, "ωB97M-V": 1.53}, {"member": "RuO₄ [ruthenium tetroxide]", "note": "[C₃H₆Cl₂Si]H* + RuO₄ → [C₃H₆Cl₂Si]ORuO₂(OH)*, where the inhibitor's group is in square brackets.", "r²SCAN+rVV10": 0.69, "rev-vdW-DF2": 0.78, "optB88-vdW": 0.66, "HSE06-D3(BJ)": 0.65}]}, {"quantity": "the whole precursor's adsorption energy on the layer with one molecule missing, in eV", "methods_and_checks": ["Plane-wave PAW DFT on slabs in the DFT code. Learned potentials proposed the structures, r²SCAN+rVV10 converged them, and any other method is a single point on those. Energies have no zero-point terms. Each member has the fastest of its searched reactions, by transition-state theory at 250 °C and 10 Pa, so the sort can change along the series. A product can fall back until its by-product leaves, or until a further step uses it up, which is assumed to take a second. An H atom that splits off an arriving molecule on a metal is assumed not to return. The layer is one packing in a small periodic cell, on an ideal slab, and a missing molecule repeats in every cell. A real layer has a range of gaps, and boundaries and dirt, and can spread aside to make room. A co-reactant can also change it, as by hydrolysing a silane's remaining ligands. So these numbers don't say whether a real film grows. No barrier in a layer has been checked against a measurement. Forty cases on layers were searched again, from another seed and with twice the effort. In r²SCAN+rVV10, 76 bound states moved by 0.06 eV on average (5% of the binding), and three were lower by 0.2 to 0.9 eV. 126 reactions' tops moved by 0.15 eV (13% of their mean distance from the gas's level): 12 were lower by 0.2 to 1.3 eV, and 14 higher by 0.2 to 1.0. So the fastest rate at 250 °C moved over a hundredfold on 17 of 75 faces. Both searches share their potentials and their rules for sites, and can miss the same path. These are calculated steps on ideal slabs, and no forecast of whether or where a film grows, even where the methods agree. A rule that we built on such steps called 22 of 50 published cases of selective deposition rightly (44%), where always saying “no selectivity” gets 25."], "members": [{"member": "Hf(NMe₂)₄ [tetrakis(dimethylamido)hafnium]", "note": "The full layer's own pose binds less well without the missing molecule.", "r²SCAN+rVV10": -0.63, "rev-vdW-DF2": -0.56, "optB88-vdW": -0.87, "HSE06-D3(BJ)": -0.69, "ωB97M-V": -0.72}, {"member": "HfCl₄ [hafnium tetrachloride]", "r²SCAN+rVV10": -0.54, "rev-vdW-DF2": -0.43, "optB88-vdW": -0.65, "HSE06-D3(BJ)": -0.66, "ωB97M-V": -0.62}, {"member": "HfCp(NMe₂)₃ [(cyclopentadienyl)tris(dimethylamido)hafnium]", "r²SCAN+rVV10": -0.72, "rev-vdW-DF2": -0.67, "optB88-vdW": -0.98, "HSE06-D3(BJ)": -0.79, "ωB97M-V": -0.83}, {"member": "Mo(CO)₆ [hexacarbonylmolybdenum]", "r²SCAN+rVV10": -0.53, "rev-vdW-DF2": -0.44, "optB88-vdW": -0.67, "HSE06-D3(BJ)": -0.58, "ωB97M-V": -0.57}, {"member": "MoCl₅ [molybdenum pentachloride]", "r²SCAN+rVV10": -0.76, "rev-vdW-DF2": -0.54, "optB88-vdW": -0.82, "HSE06-D3(BJ)": -0.99}, {"member": "Ru(EtCp)₂ [bis(ethylcyclopentadienyl)ruthenium]", "r²SCAN+rVV10": -0.75, "rev-vdW-DF2": -0.67, "optB88-vdW": -0.99, "HSE06-D3(BJ)": -0.8, "ωB97M-V": -0.89}, {"member": "Ru(tmm)(CO)₃ [tricarbonyl(trimethylenemethane)ruthenium]", "r²SCAN+rVV10": -0.52, "rev-vdW-DF2": -0.44, "optB88-vdW": -0.66, "HSE06-D3(BJ)": -0.54, "ωB97M-V": -0.57}, {"member": "RuO₄ [ruthenium tetroxide]", "r²SCAN+rVV10": -0.62, "rev-vdW-DF2": -0.41, "optB88-vdW": -0.62, "HSE06-D3(BJ)": -0.5}]}, {"quantity": "the energy of the fastest reaction's top on the layer with one molecule missing, from the reactants, in eV", "methods_and_checks": ["Plane-wave PAW DFT on slabs in the DFT code. Learned potentials proposed the structures, r²SCAN+rVV10 converged them, and any other method is a single point on those. Energies have no zero-point terms. Each member has the fastest of its searched reactions, by transition-state theory at 250 °C and 10 Pa, so the sort can change along the series. A product can fall back until its by-product leaves, or until a further step uses it up, which is assumed to take a second. An H atom that splits off an arriving molecule on a metal is assumed not to return. The layer is one packing in a small periodic cell, on an ideal slab, and a missing molecule repeats in every cell. A real layer has a range of gaps, and boundaries and dirt, and can spread aside to make room. A co-reactant can also change it, as by hydrolysing a silane's remaining ligands. So these numbers don't say whether a real film grows. No barrier in a layer has been checked against a measurement. Forty cases on layers were searched again, from another seed and with twice the effort. In r²SCAN+rVV10, 76 bound states moved by 0.06 eV on average (5% of the binding), and three were lower by 0.2 to 0.9 eV. 126 reactions' tops moved by 0.15 eV (13% of their mean distance from the gas's level): 12 were lower by 0.2 to 1.3 eV, and 14 higher by 0.2 to 1.0. So the fastest rate at 250 °C moved over a hundredfold on 17 of 75 faces. Both searches share their potentials and their rules for sites, and can miss the same path. These are calculated steps on ideal slabs, and no forecast of whether or where a film grows, even where the methods agree. A rule that we built on such steps called 22 of 50 published cases of selective deposition rightly (44%), where always saying “no selectivity” gets 25."], "members": [{"member": "Hf(NMe₂)₄ [tetrakis(dimethylamido)hafnium]", "note": "N–H* + Hf(NMe₂)₄ → N–Hf(NMe₂)₃* + HNMe₂.", "r²SCAN+rVV10": 0.5, "rev-vdW-DF2": 0.75, "optB88-vdW": 0.32, "HSE06-D3(BJ)": 0.45, "ωB97M-V": 0.31}, {"member": "HfCl₄ [hafnium tetrachloride]", "note": "N–[C₃H₇Cl₂Si]* + HfCl₄ → N–HfCl₃* + [C₃H₇Cl₂Si]Cl, where the inhibitor's group is in square brackets.", "r²SCAN+rVV10": 0.96, "rev-vdW-DF2": 1.11, "optB88-vdW": 0.98, "HSE06-D3(BJ)": 0.66, "ωB97M-V": 0.64}, {"member": "HfCp(NMe₂)₃ [(cyclopentadienyl)tris(dimethylamido)hafnium]", "note": "N–H* + HfCp(NMe₂)₃ → N–Hf(C₅H₅)(NMe₂)₂* + HNMe₂.", "r²SCAN+rVV10": 0.97, "rev-vdW-DF2": 1.27, "optB88-vdW": 0.84, "HSE06-D3(BJ)": 0.91, "ωB97M-V": 0.57}, {"member": "Mo(CO)₆ [hexacarbonylmolybdenum]", "note": "Mo(CO)₆ → Mo(CO)₅* + CO.", "r²SCAN+rVV10": 1.35, "rev-vdW-DF2": 1.58, "optB88-vdW": 1.21, "HSE06-D3(BJ)": 1.33, "ωB97M-V": 1.16}, {"member": "MoCl₅ [molybdenum pentachloride]", "note": "N–H* + MoCl₅ → N–MoCl₄* + HCl. Its top is a constrained structure, and no saddle.", "r²SCAN+rVV10": 0.4, "rev-vdW-DF2": 0.58, "optB88-vdW": 0.35, "HSE06-D3(BJ)": 0.13}, {"member": "Ru(EtCp)₂ [bis(ethylcyclopentadienyl)ruthenium]", "note": "N–H* + Ru(EtCp)₂ → N–Ru(EtCp)* + EtCpH.", "r²SCAN+rVV10": 2.96, "rev-vdW-DF2": 3.05, "optB88-vdW": 2.63, "HSE06-D3(BJ)": 3.06, "ωB97M-V": 3.05}, {"member": "Ru(tmm)(CO)₃ [tricarbonyl(trimethylenemethane)ruthenium]", "note": "Ru(tmm)(CO)₃ → Ru(tmm)(CO)₂* + CO, at another place.", "r²SCAN+rVV10": 1.56, "rev-vdW-DF2": 1.61, "optB88-vdW": 1.27, "HSE06-D3(BJ)": 1.47, "ωB97M-V": 1.26}, {"member": "RuO₄ [ruthenium tetroxide]", "note": "[C₃H₆Cl₂Si]H* + RuO₄ → [C₃H₆Cl₂Si]ORuO₂(OH)*, where the inhibitor's group is in square brackets. Its top is a constrained structure, and no saddle.", "r²SCAN+rVV10": 0.09, "rev-vdW-DF2": 0.57, "optB88-vdW": 0.34, "HSE06-D3(BJ)": -0.14}]}]}